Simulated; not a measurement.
{"material": "amorphous Al₄₅La₄₄Si₁₁ oxide", "family": "silicate, aluminate and oxynitride glasses", "design": {"Al": 45, "Mg": 0, "Sr": 0, "La": 44, "Y": 0, "Sc": 0, "Ta": 0, "Ti": 0, "nitrogen": 0}, "nominal_atomic_percent": {"Al": 17.61, "La": 17.22, "Si": 4.3, "O": 60.86}, "method": "One small cell of this glass, which a learned potential quenched from the melt. r²SCAN in the DFT code relaxed the atoms without spin, in a cell whose volume the potential had set, and HSE06 was run on the result. A gap lies between a cell's highest filled and lowest empty levels at Γ, so tail and defect states count. The formation energy is from the elements' crystals and O₂ and N₂ molecules, with no correction. The quench is many orders of magnitude faster than any real melt's, and the glass has no hydrogen or pores, so a deposited film may be denser or lighter. This composition may crystallise or unmix when it is really melted.", "check_against_measurements": "None of these values has been checked against measurements.", "atoms_in_the_cell": {"Al": 14, "La": 14, "O": 48, "Si": 3}, "shows_crystalline_order": false, "formation_energy_ev_per_atom": -3.395, "r2scan_gap_ev": 4.27, "hse06_gap_ev": 5.406, "relaxation": {"converged": true, "steps": 8, "energy_change_ev": -0.088, "largest_force_left_ev_per_angstrom": 0.056}, "structure_from_the_learned_potential": {"cubic_cell_side_angstrom": 10.433, "positions_angstrom": {"Al": [[6.488, 4.752, 0.552], [3.595, 4.544, 9.83], [2.952, 4.921, 3.692], [9.201, 2.289, 5.337], [1.132, 7.906, 0.75], [0.51, 4.721, 0.33], [10.353, 4.19, 3.148], [3.221, 1.537, 8.608], [9.972, 9.927, 6.097], [7.667, 8.3, 7.698], [3.621, 4.048, 7.064], [10.432, 9.883, 2.646], [0.426, 0.305, 10.369], [7.578, 6.015, 3.152]], "La": [[4.84, 6.615, 5.559], [8.307, 1.995, 1.395], [0.729, 6.722, 8.273], [6.285, 2.054, 8.417], [2.854, 1.988, 1.35], [2.122, 2.004, 4.989], [3.603, 8.367, 2.558], [0.085, 2.547, 8.243], [7.403, 9.773, 4.022], [8.163, 8.139, 0.459], [7.947, 5.192, 7.566], [5.906, 3.08, 4.019], [10.395, 7.03, 4.455], [4.508, 8.732, 9.301]], "O": [[4.498, 0.417, 8.346], [6.423, 5.396, 4.339], [3.38, 3.256, 3.233], [3.126, 7.936, 7.46], [1.281, 5.26, 3.378], [1.779, 1.059, 9.49], [6.05, 0.871, 2.611], [0.829, 0.677, 1.659], [2.405, 7.849, 4.923], [5.059, 1.247, 5.366], [10.367, 1.192, 6.239], [2.623, 2.527, 7.243], [10.322, 4.586, 9.101], [10.051, 5.983, 6.467], [5.998, 8.961, 1.406], [0.783, 8.877, 6.756], [7.275, 3.931, 9.584], [9.031, 5.162, 3.593], [3.977, 6.261, 3.306], [7.335, 6.098, 1.377], [8.537, 3.012, 6.808], [2.99, 10.198, 6.027], [0.297, 6.441, 0.443], [8.162, 7.653, 3.505], [10.184, 3.647, 1.494], [0.079, 2.907, 4.316], [6.8, 8.94, 9.066], [2.823, 7.923, 0.377], [2.184, 4.2, 0.407], [4.05, 2.785, 9.583], [4.122, 0.098, 0.801], [5.06, 9.029, 4.653], [7.99, 1.759, 4.228], [4.957, 5.385, 0.017], [8.362, 9.427, 6.521], [3.193, 4.61, 5.451], [0.231, 9.024, 10.174], [8.796, 7.255, 8.604], [3.261, 0.307, 3.61], [6.597, 3.555, 1.855], [5.377, 3.888, 7.054], [6.594, 0.939, 0.095], [6.61, 7.116, 6.929], [10.095, 9.747, 4.359], [9.517, 1.29, 9.832], [2.979, 5.13, 8.279], [0.958, 8.415, 2.416], [8.814, 10.029, 1.956]], "Si": [[4.228, 10.403, 4.901], [2.348, 8.705, 6.278], [5.708, 0.14, 1.203]]}}, "structure_relaxed_by_dft": {"cubic_cell_side_angstrom": 10.433, "positions_angstrom": {"Al": [[6.478, 4.739, 0.587], [3.59, 4.546, 9.828], [2.964, 4.926, 3.684], [9.213, 2.283, 5.346], [1.122, 7.905, 0.739], [0.479, 4.73, 0.346], [10.36, 4.204, 3.156], [3.24, 1.539, 8.6], [9.985, 9.929, 6.078], [7.682, 8.302, 7.696], [3.665, 4.052, 7.072], [0.006, 9.898, 2.632], [0.435, 0.301, 10.344], [7.577, 6.005, 3.152]], "La": [[4.867, 6.631, 5.555], [8.291, 2.019, 1.372], [0.738, 6.716, 8.276], [6.325, 2.054, 8.438], [2.867, 1.99, 1.333], [2.149, 2.041, 4.994], [3.578, 8.347, 2.538], [0.119, 2.579, 8.235], [7.408, 9.762, 3.985], [8.162, 8.13, 0.456], [7.952, 5.2, 7.592], [5.919, 3.08, 4.071], [10.385, 7.036, 4.458], [4.505, 8.771, 9.29]], "O": [[4.523, 0.441, 8.299], [6.422, 5.392, 4.35], [3.35, 3.248, 3.214], [3.139, 7.969, 7.458], [1.288, 5.271, 3.386], [1.792, 1.048, 9.465], [6.009, 0.867, 2.64], [0.837, 0.682, 1.631], [2.405, 7.813, 4.933], [4.896, 1.315, 5.342], [10.382, 1.184, 6.235], [2.631, 2.55, 7.252], [10.288, 4.596, 9.112], [10.086, 5.967, 6.486], [6.003, 8.959, 1.445], [0.764, 8.838, 6.739], [7.284, 3.875, 9.644], [9.038, 5.169, 3.624], [3.989, 6.265, 3.3], [7.359, 6.087, 1.372], [8.553, 3.012, 6.814], [2.941, 10.199, 6.01], [0.258, 6.451, 0.456], [8.145, 7.646, 3.519], [10.16, 3.656, 1.513], [0.092, 2.917, 4.33], [6.795, 8.908, 9.07], [2.811, 7.896, 0.359], [2.16, 4.195, 0.383], [4.054, 2.78, 9.594], [4.135, 0.092, 0.782], [5.052, 9.063, 4.657], [7.995, 1.751, 4.244], [4.956, 5.358, 0.031], [8.376, 9.438, 6.52], [3.271, 4.577, 5.433], [0.216, 9.023, 10.164], [8.802, 7.256, 8.61], [3.2, 0.277, 3.573], [6.59, 3.556, 1.908], [5.417, 3.871, 7.083], [6.594, 0.901, 0.112], [6.646, 7.116, 6.912], [10.083, 9.746, 4.341], [9.538, 1.299, 9.802], [3.002, 5.14, 8.27], [0.95, 8.418, 2.404], [8.809, 10.047, 1.957]], "Si": [[4.172, 10.41, 4.866], [2.336, 8.699, 6.269], [5.705, 0.13, 1.232]]}}, "run_times": ["a learned potential's quench at 7 K/ps in LAMMPS, 4 melts to a run, 4 runs (399 to 401 atoms): 2,563 to 3,088 s each on 4 vCPUs (AMD EPYC).", "a learned potential's quench of 6 small cells in LAMMPS (79 atoms): 198 s on 4 vCPUs (AMD EPYC).", "r²SCAN relaxation, 6 runs (79 to 82 atoms): 49 to 69 s each on 16 vCPUs (Intel Xeon).", "r²SCAN single point, 6 runs (79 to 82 atoms): 9 to 24 s each on 16 vCPUs (Intel Xeon).", "HSE06 single point, 6 runs (79 to 82 atoms): 21 to 37 s each on 16 vCPUs (Intel Xeon)."]}